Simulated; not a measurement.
{"formula": "Fr2Li2GeO4", "space_group": "P-1", "property": "effective masses", "method": {"name": "r²SCAN without spin–orbit coupling or phonons, as the bare bands' conductivity masses, averaged over each edge's carriers at 300 K", "program": "The DFT code and BoltzTraP2 26.3.1"}, "notes": ["A carrier's mass is the harmonic mean over directions.", "The distance to the next band is the least at one k-point, among the states within 0.1 eV of the edge.", "Spin–orbit coupling on its heavy atoms can change the masses markedly.", "Coordinates of k are in the reciprocal axes of the conventional cell.", "The remaining notes are on the crystal's structure and ground state.", "Nearly all the compounds of Fr from which the hull is built are copies of like elements' compounds, so a missing competing phase is likelier than usual.", "The gap in r²SCAN is typically 20 to 30% too narrow, by our tests."], "caution": "Some of these results are doubtful; see the notes after them.", "structure": {"cell": {"a": 5.723, "b": 5.891, "c": 9.747, "alpha": 83.96, "beta": 76.65, "gamma": 87.17}, "sites": [["Fr", "2i", 0.0159, 0.15, 0.2938], ["Fr", "2i", 0.2815, 0.734, 0.0159], ["Li", "2i", 0.1954, 0.5855, 0.4233], ["Li", "2i", 0.4348, 0.1842, 0.4406], ["Ge", "2i", 0.3637, 0.3182, 0.6985], ["O", "2i", 0.1446, 0.3599, 0.5924], ["O", "2i", 0.2408, 0.1994, 0.87], ["O", "2i", 0.4086, 0.8591, 0.4021], ["O", "2i", 0.4798, 0.4318, 0.2971]], "relaxed_in": "r²SCAN", "starting_structure": "a guess, made by putting other elements into another crystal's structure, with its cell estimated from like compounds, by learned potentials and a fit to DFT's volumes"}, "values": {"electron_mass_mₑ": 0.35, "electron_masses_by_direction_mₑ": {"at 23° from [110]": 0.32, "at 17° from c": 0.34, "at 9° from [1−10]": 0.39}, "electron_density_of_states_mass_mₑ": 0.34, "effective_density_of_conduction_states_at_300_K_per_cm3": 5e+18, "conduction_bottom_at": "Γ", "distance_to_the_next_conduction_band_eV": 1.57, "hole_mass_mₑ": 5.0, "hole_masses_by_direction_mₑ": {"at 17° from [10−1]": 3.2, "at 17° from [101]": 4.2, "at 8° from b": 22}, "hole_density_of_states_mass_mₑ": 5.3, "effective_density_of_valence_states_at_300_K_per_cm3": 3e+20, "valence_top_at": "zone-boundary point k = (0, 0.5, 0.5)", "distance_to_the_next_valence_band_eV": 0.01}, "ground_state": {"method": "r²SCAN", "program": "dft", "energy_above_hull_meV_per_atom": 0, "magnetic_order": "none"}, "notes_on_the_results": {"on_the_method": {"known_error": "We have no test on bands as narrow as its holes', whose masses depend strongly on the functional, and whose real carriers often hop as small polarons, while in our tests the electrons' masses of 12 semiconductors were 8% off HSE06's."}}, "run_times": {"this_property": ["r²SCAN single point with band energies, 5 runs (18 atoms, 32 k-points): from 24 s (bands at 99 k-points) to 55 s (bands at 320 k-points) on 16 vCPUs (Intel Xeon), summing to 3.6 min.", "BoltzTraP2, band interpolation and Boltzmann transport (18 atoms, 7 bands, 601 irreducible k-points): 10 s on 4 vCPUs (AMD EPYC).", "Together these used 59 vCPU-minutes."]}}